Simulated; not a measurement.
{"property": "ideal tensile strength", "host": "Cu", "host_structure": "fcc", "load": "tension along [1 1 0]", "guest": "La on 1 of 16 Cu sites", "cell": "Cu15La", "series": ["The ideal strength of fcc Cu in tension along [1 1 0], with a guest on 1 of 16 Cu sites", "The ideal strength of fcc Cu in tension along [1 1 0], by its share of La on Cu sites"], "definition": "The crystal is stretched along [1 1 0], which is z, with its atoms and the other five stresses relaxed. The x axis is along [0 0 1]. The guests form an ordered, neutral superlattice, whether or not so much would dissolve. Its planes of guests can set the peak, so a random solution's strength may be quite different. The ideal strength is the first peak of the true stress against the engineering strain, along a path that keeps the cell's periodicity and the symmetry that the load leaves. It is an upper bound for a crystal with no defects, and real ones usually fail far below it.", "method": "r²SCAN, PBEsol and RPBE each relaxed the crystal and followed its own path, in VASP 6.6.1 (a patched build), in a cell of 16 atoms with 729 k-points and Methfessel–Paxton smearing of 0.5 eV. All values are from plane waves to 600 eV and the PAW datasets Cu_GW and La_GW. Stresses were corrected for the basis's Pulay stress. An optimiser of ours relaxed whatever the load's symmetry leaves free, until what was left should change the stress by about 1% or 0.02 GPa, though a point, even the peak, can be some 6% high where the crystal is about to give way. The highest point was then nudged, within that symmetry, and relaxed again more tightly. A fall of under 2% or 0.12 GPa isn't counted as a peak. The peak is the highest calculated point, so its strain can be off by half a step, and its stress can be about 2% low. The runs had no spin. With no load, the cell was also relaxed from a shake, which found nothing over 0.015 eV lower. The pure host's path, on its own usual k-mesh, was tested near its highest stress, and further back if it was unstable there. The test took the phonons by finite displacements (Phonopy), at the 32 wavevectors of a supercell of 32 atoms with 288 k-points, and long waves in every direction from the elastic constants under that stress. It misses instabilities at other wavevectors, and any that has healed by that strain. Wavevectors are in the conventional cell's reciprocal vectors. There is no spin–orbit coupling, zero-point motion or temperature.", "known_errors": "Values of this sort haven't been checked against measurements. In a sample of cases, a finer k-mesh with less smearing moved most peaks by under 1%, but several metals' by up to 7%. Where a curve pauses, the mesh can also decide whether that pause counts as the first peak, and so change the value severalfold. Single points in a second code, our DFT code, on the same structures gave most peak stresses within 2%, and all over 1 GPa within 6%. A metal's first slope is less certain than its peak. In tests of a metal with a guest, the finer mesh moved changes from the pure host of under 20% by up to 2 percentage points, so a smaller change means little.", "doubts": ["Some of these results are doubtful; see the notes after them."], "peak_stress_GPa": {"r2SCAN": 1.49, "PBEsol": 1.81, "RPBE": 1.41}, "agreement": "The methods span 0.4 GPa, or 25% of their mean size.", "strain_at_the_peak_percent": {"r2SCAN": 4.4, "PBEsol": 5.0, "RPBE": 4.4}, "how_the_path_ends": {"r2SCAN and PBEsol": "The stress passes through a smooth peak.", "RPBE": "The stress falls steeply or the crystal gives way between the peak and a strain of 4.7%."}, "earlier_instability": "Whether a distortion that the path forbids sets in earlier wasn't tested. In r²SCAN, in the pure host, no tested phonon or long wave is clearly unstable at a strain of 6.2%, where the stress is 98% of its highest.", "pure_host_peak_stress_on_the_same_k_points_GPa": {"r2SCAN": 5.43, "PBEsol": 5.67, "RPBE": 4.43}, "change_from_the_pure_host_percent": {"r2SCAN": -72.6, "PBEsol": -68.2, "RPBE": -68.3}, "agreement_on_the_change": "The methods agree on the sign. They span 4.4 percentage points, or 6% of their mean size.", "unstrained_crystal": {"space_group": "Im-3m (229)", "conventional_cell_to_which_the_indices_refer_as_a_mean_over_the_supercell": {"r2SCAN": {"a_ang": 3.724}, "PBEsol": {"a_ang": 3.702}, "RPBE": {"a_ang": 3.826}}, "volume_that_the_guest_adds_good_to_about_1_r2SCAN_ang3": 24.1, "structure_r2SCAN": {"cell_ang": [[3.724, 0.0, 5.267], [3.724, -5.267, 0.0], [3.724, 5.267, 0.0]], "atoms_ang": ["Cu 1.973 1.395 1.395", "Cu 3.724 2.633 2.633", "Cu 5.475 3.871 3.871", "Cu 1.973 -1.395 1.395", "Cu 3.724 0.000 2.476", "Cu 5.697 1.395 3.871", "Cu 3.724 2.476 0.000", "Cu 3.724 -2.633 2.633", "Cu 5.697 -1.395 3.871", "Cu 3.724 0.000 0.000", "Cu 5.475 1.395 1.395", "Cu 5.475 -3.871 3.871", "Cu 3.724 -2.476 0.000", "Cu 5.475 -1.395 1.395", "Cu 7.448 0.000 2.790", "La 0.000 0.000 0.000"]}}, "path_r2SCAN": {"columns": ["strain_percent", "stress_GPa", "energy_meV_per_atom", "volume_change_percent", "strain_along_x_percent", "strain_along_y_percent", "the_Cu–Cu_bond_that_stretches_most_ang"], "rows": ["0.0 | 0.04 | 0.0 | 0.0 | 0.0 | 0.0 | 2.79", "1.0 | 0.58 | 0.2 | 0.1 | -1.0 | 0.2 | 2.833", "2.5 | 1.16 | 1.3 | 0.3 | -2.6 | 0.5 | 2.895", "3.8 | 1.44 | 2.6 | 0.5 | -3.9 | 0.8 | 2.947", "4.4 | 1.49 | 3.3 | 0.5 | -4.6 | 1.0 | 2.973", "5.0 | 1.48 | 4.0 | 0.5 | -5.3 | 1.1 | 3.0", "5.6 | 1.47 | 4.8 | 0.6 | -6.0 | 1.3 | 3.025", "6.2 | 1.37 | 5.4 | 0.5 | -6.8 | 1.6 | 3.05", "7.5 | 1.19 | 6.7 | 0.5 | -8.4 | 2.1 | 3.096"]}, "path_PBEsol_strain_percent_and_stress_GPa": "0.0 0.02; 1.0 0.7; 2.5 1.39; 3.8 1.7; 4.4 1.74; 5.0 1.81; 5.3 1.77; 6.2 1.75; 7.5 1.55", "path_RPBE_strain_percent_and_stress_GPa": "0.0 0.03; 1.0 0.5; 2.5 1.05; 3.8 1.28; 4.4 1.41; 4.7 1.35", "at_the_highest_stress_r2SCAN": {"space_group": "Fmmm (69)", "stresses_xx_yy_zz_yz_xz_xy_GPa_tension_positive": [0.0, 0.01, 1.49, 0.0, 0.0, 0.0], "bonds_in_the_cell_with_their_lengths_unstrained_and_here_ang": ["4 Cu–Cu: 2.79 to 2.97", "2 Cu–Cu: 2.48 to 2.62", "4 Cu–Cu: 2.64 to 2.75", "2 Cu–La: 2.79 to 2.88", "4 Cu–Cu: 2.49 to 2.53", "4 Cu–Cu: 2.79 to 2.82", "2 Cu–La: 2.79 to 2.82", "8 more sets", "8 Cu–Cu: 2.48 to 2.44", "8 Cu–Cu: 2.79 to 2.73", "8 Cu–Cu: 2.64 to 2.58"], "structure": {"cell_ang": [[3.553, 0.0, 5.497], [3.553, -5.317, 0.0], [3.553, 5.317, 0.0]], "atoms_ang": ["Cu 1.873 1.412 1.487", "Cu 3.553 2.658 2.748", "Cu 5.234 3.905 4.010", "Cu 1.873 -1.412 1.487", "Cu 3.553 0.000 2.621", "Cu 5.426 1.412 4.010", "Cu 3.553 2.493 0.000", "Cu 3.553 -2.658 2.748", "Cu 5.426 -1.412 4.010", "Cu 3.553 0.000 0.000", "Cu 5.234 1.412 1.487", "Cu 5.234 -3.905 4.010", "Cu 3.553 -2.493 0.000", "Cu 5.234 -1.412 1.487", "Cu 7.107 0.000 2.876", "La 0.000 0.000 0.000"]}}, "notes_on_the_results": {"doubts": ["The peak in r²SCAN and RPBE is under 1.5 GPa. The k-mesh can move a metal's stress by a few tenths of a GPa, so it is rough, and may be a ripple that hides a later peak."]}, "run_times": ["r²SCAN relaxation of the crystal, in VASP, 2 runs (1 atoms): 19 to 227 s each on 16 vCPUs (AMD EPYC).", "r²SCAN relaxations of the crystal with its guest, in VASP (16 atoms): 4,818 s on 32 vCPUs (Intel Xeon).", "r²SCAN relaxations along the path, in VASP, 8 runs (16 atoms): 1,463 to 4,717 s each on 32 vCPUs (AMD EPYC, Intel Xeon).", "r²SCAN relaxations along the path, in VASP, 3 runs (1 atoms): 494 to 1,448 s each on 16 vCPUs (AMD EPYC).", "r²SCAN phonons and stiffness of the unstrained crystal, in VASP (32 atoms): 7,975 s on 32 vCPUs (AMD EPYC).", "r²SCAN phonons and stiffness of the strained crystal, in VASP (32 atoms): 3,327 s on 32 vCPUs (AMD EPYC).", "PBEsol relaxation of the crystal, in VASP (16 atoms): 485 s on 32 vCPUs (AMD EPYC).", "PBEsol relaxations along the path, in VASP, 7 runs (16 atoms): 619 to 2,305 s each on 32 vCPUs (AMD EPYC).", "PBEsol relaxation of the crystal, in VASP (1 atoms): 31 s on 16 vCPUs (AMD EPYC).", "PBEsol relaxations along the path, in VASP (1 atoms): 369 s on 16 vCPUs (AMD EPYC).", "RPBE relaxation of the crystal, in VASP (16 atoms): 630 s on 32 vCPUs (AMD EPYC).", "RPBE relaxations along the path, in VASP, 8 runs (16 atoms): 888 to 3,399 s each on 32 vCPUs (AMD EPYC, Intel Xeon).", "RPBE relaxation of the crystal, in VASP (1 atoms): 19 s on 16 vCPUs (AMD EPYC).", "RPBE relaxations along the path, in VASP (1 atoms): 271 s on 16 vCPUs (AMD EPYC)."]}